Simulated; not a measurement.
{"material": "amorphous Ge₂₁Si₅Te₇₄", "family": "chalcogenide glasses", "design": {"Ge": 21, "As": 0, "Sb": 0, "Si": 5, "Ga": 0, "chalcogens": {"Te": 100}}, "nominal_atomic_percent": {"Ge": 21, "Si": 5, "Te": 74.0}, "method": "One small cell of this glass, which a learned potential quenched from the melt. r²SCAN-D3 in the DFT code relaxed the atoms without spin, in a cell whose volume the potential had set, and HSE06 was run on the result. A gap lies between a cell's highest filled and lowest empty levels at Γ. The gap without tail states leaves about four orbitals per hundred atoms out of each band. The formation energy is from the elements' crystals, with no correction. The quench is many orders of magnitude faster than any real melt's, and the glass has no hydrogen or pores, so a deposited film may be denser or lighter. This composition may crystallise or unmix when it is really melted. In tests r²SCAN-D3 lowered the potential's resting cells by 20 to 75 meV/atom, so the potential's structures are approximate.", "check_against_measurements": "None of these values has been checked against measurements.", "atoms_in_the_cell": {"Ge": 17, "Si": 4, "Te": 60}, "shows_crystalline_order": false, "formation_energy_ev_per_atom": 0.051, "r2scan_gap_ev": 0.614, "r2scan_gap_without_tail_states_ev": 1.093, "hse06_gap_ev": 0.91, "hse06_gap_without_tail_states_ev": 1.468, "relaxation": {"converged": true, "steps": 31, "energy_change_ev": -3.819, "largest_force_left_ev_per_angstrom": 0.043}, "structure_from_the_learned_potential": {"cubic_cell_side_angstrom": 14.232, "positions_angstrom": {"Ge": [[8.603, 10.881, 11.145], [11.893, 11.753, 9.313], [3.919, 3.168, 5.516], [10.942, 12.502, 3.51], [10.67, 2.706, 6.013], [3.222, 7.709, 13.184], [6.06, 14.022, 5.02], [1.738, 6.717, 4.117], [2.556, 13.34, 5.917], [13.852, 7.877, 0.727], [6.997, 7.567, 11.129], [7.458, 4.624, 6.211], [7.017, 6.33, 0.265], [10.704, 6.675, 6.037], [1.153, 4.708, 12.995], [8.605, 2.302, 13.656], [12.815, 13.729, 4.776]], "Si": [[11.43, 1.503, 2.109], [6.735, 12.854, 13.721], [3.026, 13.914, 13.285], [0.823, 11.508, 11.273]], "Te": [[9.544, 1.839, 3.731], [5.988, 5.736, 2.586], [12.576, 4.834, 6.463], [4.96, 4.793, 7.254], [3.859, 0.446, 11.025], [11.281, 13.443, 1.081], [4.794, 8.684, 5.573], [3.267, 8.679, 3.219], [8.335, 10.49, 8.482], [10.823, 12.239, 11.635], [0.028, 12.909, 9.333], [9.572, 7.885, 11.658], [1.175, 6.959, 6.676], [8.802, 6.392, 7.775], [12.259, 0.761, 7.074], [6.515, 5.051, 10.556], [8.391, 11.086, 0.251], [4.068, 12.205, 7.767], [9.549, 6.926, 0.082], [8.226, 12.421, 4.432], [2.319, 4.427, 10.668], [3.986, 12.998, 3.806], [0.662, 12.998, 13.306], [12.546, 3.101, 10.296], [2.65, 7.649, 10.656], [5.777, 8.474, 13.408], [13.033, 5.604, 9.235], [13.656, 1.514, 3.3], [11.615, 9.13, 6.193], [3.075, 10.503, 10.82], [8.973, 1.441, 11.219], [12.089, 9.823, 0.493], [1.762, 9.396, 0.353], [11.002, 3.182, 0.29], [5.959, 2.24, 4.105], [2.144, 1.583, 6.669], [3.063, 5.522, 0.324], [5.995, 14.214, 7.632], [2.524, 4.264, 3.592], [4.397, 12.05, 0.095], [6.931, 10.772, 2.62], [8.482, 2.46, 7.465], [0.377, 11.944, 5.432], [11.236, 9.895, 3.18], [10.014, 6.193, 3.551], [13.585, 6.626, 2.996], [2.961, 1.706, 0.582], [6.746, 12.964, 11.221], [13.507, 9.564, 11.746], [9.928, 4.001, 10.759], [12.436, 9.201, 9.018], [7.25, 0.612, 0.949], [0.388, 2.472, 14.123], [6.482, 4.062, 13.202], [13.267, 6.22, 12.96], [7.559, 7.399, 4.105], [2.54, 9.341, 7.101], [6.073, 9.012, 9.137], [10.37, 12.828, 7.486], [1.415, 1.768, 10.431]]}}, "structure_relaxed_by_dft": {"cubic_cell_side_angstrom": 14.232, "positions_angstrom": {"Ge": [[8.841, 11.664, 11.19], [12.027, 12.024, 9.302], [3.825, 2.752, 5.387], [10.347, 12.85, 3.551], [10.669, 2.631, 5.555], [3.154, 7.692, 13.162], [5.692, 13.469, 4.809], [2.429, 6.584, 4.279], [2.184, 13.112, 5.779], [14.151, 7.942, 1.15], [6.943, 7.767, 11.329], [7.248, 4.31, 6.261], [6.812, 6.201, 0.661], [10.746, 6.43, 6.052], [1.195, 4.842, 13.283], [8.641, 2.39, 13.187], [12.637, 13.766, 4.377]], "Si": [[11.261, 1.39, 1.802], [6.715, 13.014, 13.365], [2.905, 14.128, 13.297], [0.865, 11.619, 11.303]], "Te": [[9.409, 1.326, 3.542], [6.707, 4.666, 3.679], [12.445, 4.667, 6.946], [4.891, 4.096, 7.383], [3.66, 0.587, 10.986], [11.062, 13.304, 0.918], [5.248, 8.543, 6.1], [4.312, 8.28, 3.513], [8.762, 10.154, 8.928], [11.099, 12.959, 11.494], [0.302, 12.806, 9.126], [9.498, 8.019, 11.721], [1.787, 6.576, 6.813], [8.372, 6.489, 7.243], [12.203, 0.643, 6.766], [6.48, 5.275, 10.622], [8.26, 11.024, 13.744], [3.504, 12.284, 7.93], [9.277, 7.173, 0.171], [7.549, 11.679, 4.694], [2.449, 4.567, 10.954], [3.581, 12.434, 3.754], [0.585, 13.147, 13.296], [12.624, 4.028, 10.917], [2.884, 8.147, 10.501], [5.672, 8.419, 13.598], [13.35, 6.036, 9.193], [13.429, 1.733, 3.125], [11.611, 8.949, 6.007], [3.281, 10.8, 11.177], [8.895, 1.998, 10.596], [12.521, 10.018, 1.393], [1.773, 9.541, 0.21], [10.86, 3.27, 0.135], [5.549, 1.693, 3.75], [1.681, 1.417, 6.058], [3.095, 5.663, 0.624], [5.595, 13.986, 7.353], [2.413, 4.07, 3.621], [4.468, 12.423, 0.121], [6.917, 10.528, 2.325], [8.464, 2.136, 7.046], [0.065, 11.823, 5.003], [10.66, 9.511, 3.376], [10.556, 5.6, 3.597], [0.033, 7.272, 3.628], [2.805, 1.714, 0.803], [6.824, 13.39, 10.888], [13.668, 9.605, 11.856], [9.858, 4.562, 10.684], [12.261, 9.423, 9.416], [7.197, 0.828, 0.515], [0.339, 2.634, 0.036], [6.405, 3.994, 13.058], [13.266, 6.328, 13.527], [8.218, 7.052, 3.445], [2.755, 9.171, 7.084], [6.152, 9.394, 9.438], [10.443, 12.78, 7.323], [1.462, 2.113, 10.27]]}}, "run_times": ["a learned potential's quench at 0.5 K/ps in LAMMPS, 4 melts to a run, 4 runs (400 atoms): 5,563 to 5,951 s each on 4 vCPUs (AMD EPYC).", "a learned potential's quench of 6 small cells in LAMMPS (81 atoms): 162 s on 4 vCPUs (AMD EPYC).", "r²SCAN-D3 relaxation, 6 runs (80 to 81 atoms): 363 to 469 s each on 16 vCPUs (Intel Xeon).", "r²SCAN-D3 single point, 6 runs (80 to 81 atoms): 15 to 30 s each on 16 vCPUs (Intel Xeon).", "HSE06 single point, 6 runs (80 to 81 atoms): 40 to 90 s each on 16 vCPUs (Intel Xeon)."]}